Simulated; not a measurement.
{"reaction": "RuCl4 + AlH(CH3)2 → RuHCl3 + Al(CH3)2Cl", "what": "Exchange of ligands in the gas: Cl on Ru changes places with H on the Al of AlH(CH3)2.", "about": "One reaction of two uncharged molecules in the gas. The first is a precursor for atomic layer or chemical vapour deposition, a fragment of one or the product of its earlier exchanges, and the other a co-reactant, etchant, by-product or radical that it may meet. Such reactions run where doses overlap, and are only analogues of those on a surface. The reaction was listed by rule, so the same pair may react faster in another way, and its molecules may never have been made. Each is taken as a monomer, though some, such as BH3 and many of Al's, dimerise. Formulas show which atoms are joined, and no multiple bonds.", "method": {"program": "PySCF 2.15.1, in Gaussian basis sets with density fitting. Elements beyond Kr have scalar-relativistic core potentials, and lighter ones no relativity.", "search": "The learned potential OrbMol-v2 searched each molecule's shapes, conformers and spins. It sought the path from random guesses with the bonds half made, and by drawing the free molecules together, and followed each saddle down on both sides. Isomers of one complex are taken to interconvert freely.", "structures": "The lowest few forms of each molecule and the lowest path's saddles were relaxed in ωB97X-D3(BJ), in def2-TZVP with def2-SVP on C and H. So were that path's intermediates, and the reactants' complex and the deepest one where the potential binds them by over 34 kJ/mol, in one whole spin. That functional also gave the harmonic vibrations (by finite differences), the dipoles, the Mayer bond orders and the Hirshfeld charges, whose free atoms are spherical, spin-restricted Hartree–Fock ones. A structure that is marked as repeated is ωB97X-V's instead, as are its vibrations.", "energies": "Single points on those structures in def2-TZVPD, with no counterpoise correction. ωB97M-V is the main method, and each molecule has the spin that is lowest in it. Open shells are unrestricted, and so is a singlet saddle, pair's complex or molecule with a partly filled d shell, where ωB97X-D3(BJ) finds that lower. Those states were tested for stability only in that functional, from which the others start. The d⁰ molecules of Cr, Ru and Os were tested too, unless a doubt says otherwise, but are taken as open shells only where all four functionals prefer that by 8 kJ/mol or more, since exact exchange favours it. Other singlet molecules are restricted and untested. r²SCAN has no exact exchange, and usually puts barriers too low. Spin–orbit coupling is left out, but for the levels of free O, OH and halogen atoms, which are from separate first-order PBE0 runs in our DFT code.", "CCSD(T)": "On restricted Hartree–Fock orbitals with a frozen core, in def2-TZVPP, plus MP2's change on going to def2-QZVPP. It isn't extrapolated to a complete basis. Transition metals' outer s and p shells, and the d shells of Ga to Br and In to I, are correlated in these valence bases with no counterpoise correction, which overbinds their saddles and complexes (by up to 26 kJ/mol, or 39%, in a few tests in MP2).", "thermal_terms": "Ideal gases at 1 bar, of rigid rotors with unscaled harmonic vibrations, each in one conformer. The entropy of modes under about 100 cm⁻¹ is damped by Grimme's formula. All the methods share these terms.", "rates": "Transition-state theory from the free reactants over each saddle, with Eckart's tunnelling. That is in series with their meeting, as hard spheres 5 Å across, and with the products' parting, by detailed balance with such a meeting (or for a single product, with its falling apart at kT/h). They're forward rates, in the limit of high pressure, with any complex in a steady state. An error of 10 kJ/mol changes one eightfold at 300 °C. The shared entropies' error can be tenfold too, and isn't in the spread."}, "known_errors": ["Against measurements on small molecules, ωB97M-V missed three of our five marks. Its reaction enthalpies are off by 7 kJ/mol on average (8%) in 27 cases with no transition metal, which passed, and by 20 (24%) in 14 with one, which missed. Its 16 rates of abstraction are off threefold on average, which passed. Its 12 other rates are off twentyfold, and their changes between like cases by 106%, which missed. The worst are its only two of transition metals: Ti(NMe2)4 with NH3 is ten million times too slow, for no known reason, and Fe(CO)4 with H2, which changes spin, 20,000 times too fast. Its 20 activation energies are off by 7 kJ/mol (42%), which missed. In that order CCSD(T), which lacks that Ti case, is off by 6%, 16%, elevenfold, eightfold and 21%. Four more cases have no calculated rate. Nearly all the rates are of silanes and germanes, and none is of Mo, W, Ru, Rh or Ir, nor of an exchange between centres, a silylation, an addition to an oxo or a transfer of O.", "In 47 random cases with a rate, most of them small, a separate search from other random starts gave one over ten times higher in 1 (2%), by 300,000 times, and over ten times lower in 2.", "DFT refines only the potential's lowest saddle for a stage, unless that fails. "], "molecules": {"RuCl4": {"spin": "singlet", "other_spins_over_it_kJ_mol": {"quintet": {"ωB97M-V": 25.2, "PW6B95-D3(BJ)": 20.9, "PBE0-D3(BJ)": 6.1, "r²SCAN-D4": -11.8}, "triplet": {"ωB97M-V": 33.0, "PW6B95-D3(BJ)": 28.4, "PBE0-D3(BJ)": 22.0, "r²SCAN-D4": 18.0}}, "reacting_bonds": ["Ru–Cl 2.16 Å, order 1.10"], "charges_e": ["Ru +0.51"], "dipole_D": 0.01, "symmetry_number": 12}, "AlH(CH3)2": {"spin": "singlet", "reacting_bonds": ["Al–H 1.59 Å, order 0.94"], "charges_e": ["Al +0.55"], "dipole_D": 0.75, "symmetry_number": 2}, "RuHCl3": {"spin": "singlet", "other_spins_over_it_kJ_mol": {"triplet": {"ωB97M-V": 3.0, "PW6B95-D3(BJ)": 1.9, "PBE0-D3(BJ)": -4.0, "r²SCAN-D4": -6.3}}, "reacting_bonds": ["Ru–H 1.52 Å, order 0.95"], "charges_e": ["Ru +0.44"], "dipole_D": 0.09, "symmetry_number": 3}, "Al(CH3)2Cl": {"spin": "singlet", "reacting_bonds": ["Al–Cl 2.11 Å, order 1.14"], "charges_e": ["Al +0.58"], "dipole_D": 2.18, "symmetry_number": 2}}, "reaction_enthalpy_at_298_K_kJ_mol": {"ωB97M-V": -159.0, "PW6B95-D3(BJ)": -149.1, "PBE0-D3(BJ)": -152.2, "r²SCAN-D4": -145.9, "CCSD(T)": -164.8, "range": "18.9 kJ/mol, 12% of their mean size", "signs": "agree"}, "of_which_zero_point_kJ_mol": 6.1, "reaction_entropy_at_298_K_J_mol_K": 9.5, "ωB97M-V_reaction_free_energy_at_1_bar_kJ_mol": {"100 °C": -162.9, "200 °C": -164.3, "300 °C": -165.7, "400 °C": -167.1}, "paths": [{"whole_spin": "singlet", "tries": 64, "path": "The lowest found. A lower one may exist.", "stages": [{"repeated": "So it was repeated in ωB97X-V, which gave any structure and vibrations here.", "no_barrier": "On the potential the free reactants can fall together into the products' complex with no barrier. ωB97X-V single points at 26 places on that approach, from -5 to -258 kJ/mol over those molecules in their lowest spins (with the zero of the first run), show none over 4 kJ/mol, though one between two of them wouldn't show, and that functional and basis tend to bind more than ωB97M-V does."}], "lowest_complexes_found": [{"what": "the products' complex", "enthalpy_over_the_free_reactants_at_298_K_kJ_mol": {"ωB97M-V": -256.9, "PW6B95-D3(BJ)": -254.9, "PBE0-D3(BJ)": -262.1, "r²SCAN-D4": -252.2, "range": "9.9 kJ/mol, 4% of their mean size", "signs": "agree"}, "entropy_at_298_K_J_mol_K": -168.9, "parting": ["Ru–Cl 2.40 Å, order 0.61", "Al–H 3.27 Å, order 0.00"], "forming": ["Ru–H 1.52 Å, order 0.95", "Al–Cl 2.29 Å, order 0.60"], "other_bonds_between_the_two": ["Cl–Al 2.29 Å, order 0.59"], "charge_on_the_first_reactants_atoms_e": -0.07, "spin_on_them": 0.0}]}], "rates": {"no_saddle": "The methods enter only by the reaction's free energy, so their agreement says nothing of the rate's error.", "°C": [100, 200, 300, 400], "log10_rate_constant_cm3_per_molecule_and_s": {"hard spheres": [-9.5, -9.4, -9.4, -9.4]}, "ωB97M-V_log10_chance_per_collision": [0.0, 0.0, 0.0, 0.0], "ωB97M-V_limited_at_300_°C_by": "the reactants' meeting, so this is only a ceiling, and the need to line up can make the real rate far lower"}, "doubts": ["Some of these results are doubtful; see the notes after them."], "notes_on_the_results": {"doubts": ["RuCl4 is lower as a quintet in r²SCAN-D4 (12 kJ/mol), but every method's values are for the singlet.", "RuHCl3 is lower as a triplet in PBE0-D3(BJ) (4 kJ/mol) and r²SCAN-D4 (6 kJ/mol), but every method's values are for the singlet.", "A complex mixes spins (⟨S²⟩ is 0.97 in ωB97M-V, for 0), so one determinant describes it poorly, and nothing was projected out."]}, "run_times": ["search over shapes, conformers and spins, with the learned potential OrbMol-v2, 4 runs (5 to 10 atoms): 15 to 31 s each on 4 vCPUs (AMD EPYC).", "ωB97X-D3(BJ) relaxations and vibrations, and single points in four functionals, in PySCF, 2 runs (5 atoms): 2,444 to 3,400 s each on 16 vCPUs (AMD EPYC).", "ωB97X-D3(BJ) relaxations and vibrations, and single points in four functionals, in PySCF, 2 runs (10 atoms): 106 to 141 s each on 4 vCPUs (AMD EPYC).", "search for a reaction's path, with the learned potential OrbMol-v2 (15 atoms): 382 s on 16 vCPUs (AMD EPYC).", "ωB97X-D3(BJ) single points along a path, and a saddle search from its top, in PySCF (15 atoms): 13,812 s on 8 vCPUs (AMD EPYC).", "ωB97X-V single points along a path, in PySCF (15 atoms): 1,855 s on 32 vCPUs (AMD EPYC).", "ωB97X-D3(BJ) relaxation of a complex, its vibrations, and single points in four functionals, in PySCF (15 atoms): 3,906 s on 8 vCPUs (Intel Xeon).", "CCSD(T) in a triple-zeta basis, and MP2 in that and a quadruple-zeta one, in PySCF, 3 runs (5 to 10 atoms): 167 to 392 s each on 8 vCPUs (AMD EPYC).", "CCSD(T) in a triple-zeta basis, and MP2 in that and a quadruple-zeta one, in PySCF (10 atoms): 158 s on 4 vCPUs (AMD EPYC)."]}